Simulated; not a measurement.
{"series": "Ordered monolayers: R = 11-aminoundecyl; bare rutile TiO₂(110); 2.61 molecules per nm²", "what_changes": "the head", "about": "These values are gathered from the members' own records, and the series may have further members that aren't given here. A pair of members is compared in the methods that have both. The methods disagree on it if two put it in opposite orders, each by more than any stated margin, and it's otherwise too close to tell if one is within that margin. Signs are counted likewise. A percentage is null where the mean size is within the margin. Agreement between methods doesn't show that they're right.", "quantities": [{"quantity": "the energy of the equation, per molecule, in eV", "methods_and_checks": ["Plane-wave PAW DFT in VASP 6.6.1, at 0 K with no vibrations. rev-vdW-DF2 relaxed the structures, and r²SCAN+rVV10, optB88-vdW and BEEF-vdW are single points on those. These calculations missed our marks against measured monolayers, as their changes of work function are off by 69 to 87%, mostly too negative, and their energies are unchecked. A second, harder search of 55 random layers found a packing over 0.1 eV lower for 3 of them, by up to 0.3 eV (16%). It moved their changes of work function, which depend strongly on the packing, by about 0.14 eV (12%) on average, and by up to 1.6 eV."], "members": [{"member": "R–COOH → RCOO* + H*", "rev-vdW-DF2": -2.59, "r²SCAN+rVV10": -2.85, "optB88-vdW": -3.09, "BEEF-vdW": -1.98}, {"member": "R–PO(OH)₂ → RPO₃H* + H*", "rev-vdW-DF2": -3.48, "r²SCAN+rVV10": -3.77, "optB88-vdW": -4.01, "BEEF-vdW": -2.71}, {"member": "R–SH → RS* + H*", "rev-vdW-DF2": -1.8, "r²SCAN+rVV10": -1.95, "optB88-vdW": -2.26, "BEEF-vdW": -1.15}], "agreement": {"margin": 0.1, "all methods": {"on_each_member's_sign": {"agree": 3, "disagree": 0}, "on_each_pair's_order": {"agree": 3, "disagree": 0}}, "r²SCAN+rVV10 against rev-vdW-DF2": {"on_each_member's_sign": {"agree": 3, "disagree": 0}, "on_each_pair's_order": {"agree": 3, "disagree": 0}, "mean_difference": -0.233, "mean_absolute_difference_as_percent_of_the_mean_size": 8.9, "mean_absolute_difference_in_changes_between_members_as_percent_of_their_mean_size": 8.3}, "optB88-vdW against rev-vdW-DF2": {"on_each_member's_sign": {"agree": 3, "disagree": 0}, "on_each_pair's_order": {"agree": 3, "disagree": 0}, "mean_difference": -0.497, "mean_absolute_difference_as_percent_of_the_mean_size": 18.9, "mean_absolute_difference_in_changes_between_members_as_percent_of_their_mean_size": 4.2}, "BEEF-vdW against rev-vdW-DF2": {"on_each_member's_sign": {"agree": 3, "disagree": 0}, "on_each_pair's_order": {"agree": 3, "disagree": 0}, "mean_difference": 0.677, "mean_absolute_difference_as_percent_of_the_mean_size": 25.8, "mean_absolute_difference_in_changes_between_members_as_percent_of_their_mean_size": 9.5}}}, {"quantity": "the change of work function, in eV", "methods_and_checks": ["Plane-wave PAW DFT in VASP 6.6.1, at 0 K with no vibrations. rev-vdW-DF2 relaxed the structures, and r²SCAN+rVV10, optB88-vdW and BEEF-vdW are single points on those. These calculations missed our marks against measured monolayers, as their changes of work function are off by 69 to 87%, mostly too negative, and their energies are unchecked. A second, harder search of 55 random layers found a packing over 0.1 eV lower for 3 of them, by up to 0.3 eV (16%). It moved their changes of work function, which depend strongly on the packing, by about 0.14 eV (12%) on average, and by up to 1.6 eV."], "members": [{"member": "R–COOH → RCOO* + H*", "rev-vdW-DF2": -1.98, "r²SCAN+rVV10": -2.03, "optB88-vdW": -1.98, "BEEF-vdW": -1.88}, {"member": "R–PO(OH)₂ → RPO₃H* + H*", "rev-vdW-DF2": -1.32, "r²SCAN+rVV10": -1.32, "optB88-vdW": -1.31, "BEEF-vdW": -1.24}, {"member": "R–SH → RS* + H*", "rev-vdW-DF2": -1.43, "r²SCAN+rVV10": -1.4, "optB88-vdW": -1.43, "BEEF-vdW": -1.34}], "agreement": {"margin": 0.3, "all methods": {"on_each_member's_sign": {"agree": 3, "disagree": 0}, "on_each_pair's_order": {"agree": 2, "disagree": 0, "too_close_to_tell": 1}}, "r²SCAN+rVV10 against rev-vdW-DF2": {"on_each_member's_sign": {"agree": 3, "disagree": 0}, "on_each_pair's_order": {"agree": 2, "disagree": 0, "too_close_to_tell": 1}, "mean_difference": -0.00667, "mean_absolute_difference_as_percent_of_the_mean_size": 1.7, "mean_absolute_difference_in_changes_between_members_as_percent_of_their_mean_size": 12.1}, "optB88-vdW against rev-vdW-DF2": {"on_each_member's_sign": {"agree": 3, "disagree": 0}, "on_each_pair's_order": {"agree": 2, "disagree": 0, "too_close_to_tell": 1}, "mean_difference": 0.00333, "mean_absolute_difference_as_percent_of_the_mean_size": 0.2, "mean_absolute_difference_in_changes_between_members_as_percent_of_their_mean_size": 1.5}, "BEEF-vdW against rev-vdW-DF2": {"on_each_member's_sign": {"agree": 3, "disagree": 0}, "on_each_pair's_order": {"agree": 2, "disagree": 0, "too_close_to_tell": 1}, "mean_difference": 0.09, "mean_absolute_difference_as_percent_of_the_mean_size": 5.7, "mean_absolute_difference_in_changes_between_members_as_percent_of_their_mean_size": 3.0}}}]}